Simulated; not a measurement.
{"formula": "CaSb2F12", "space_group": "P-1", "property": "orbital make-up of the electronic states", "method": {"name": "r²SCAN+rVV10, with Löwdin's projections of the states", "program": "our DFT code", "known_error": "In our tests on 61 crystals, our DFT code and VASP agreed within 0.05 eV on a centre and 1 point on a share nine times in ten, but another choice of orbitals often changes a share by 10 to 60% of itself, and typically moves a centre by 0.1 eV, or by 0.3 for an early metal's d and 0.7 for a metal's p."}, "notes": ["Our DFT code projects the states on free atoms' orbitals, made orthogonal by Löwdin's method, and our own script averages over energy, so counts and shares are approximate.", "A shell's centre is the mean energy of the middle 80% of its filled states, over all its element's atoms, and its marks are the means around their 10% and 90% points. Its count includes its share of the bonds, so a formally empty shell has one too.", "What a shell has below the lowest energy that is counted, as in the 2s bands of N, O and F, is left out, so its count can be short.", "Energies are from the valence-band top, and states are counted down to −12 eV, or −17 for Sb 5s. A shell may have gaps between its marks, so its centre is a mean and needn't be a level. Weight in a distant band can pull a mark far out, and the centre too.", "The shares of the highest filled and the lowest empty state are means over any states that are degenerate with them. Those within 0.3 eV can differ, since a flatter band nearby can outweigh that state.", "The rest of the states lies in shells that aren't named, such as most elements' outer s, or in no orbital, as between the atoms. Most metals' empty p shells aren't projected on, so their neighbours' counts and shares take in part of that weight.", "The empty d shell of Ca is projected on for the shares, and not for the counts.", "The d shell of Ca is wide enough to take in part of the neighbours' states, so its weight in the filled states can be too high.", "These states are calculated without spin–orbit coupling, which would split Sb 5p.", "The remaining notes are on the crystal's structure and ground state.", "The gap of a halide in r²SCAN+rVV10 is typically 25 to 35% too narrow, by our tests."], "values": {"filled_shells": {"Sb 5s": {"electrons_per_atom": 0.6, "centre_eV": -6.65, "lower_mark_eV": -6.7, "upper_mark_eV": -6.2}, "Sb 5p": {"electrons_per_atom": 0.8, "centre_eV": -3.45, "lower_mark_eV": -3.8, "upper_mark_eV": -1.7}, "F 2p": {"electrons_per_atom": 5.6, "centre_eV": -1.41, "lower_mark_eV": -3.8, "upper_mark_eV": -0.1}}, "shares_within_0.3_eV_of_the_valence_band_top_percent": {"F 2p": 99, "the rest": 1}, "shares_within_0.3_eV_of_the_conduction_band_bottom_percent": {"Sb 5s": 44, "F 2p": 31, "Sb 5p": 1, "the rest": 25}, "shares_of_the_highest_filled_state_percent": {"F 2p": 99}, "shares_of_the_lowest_empty_state_percent": {"Sb 5s": 41, "F 2p": 28, "the rest": 30}}, "structure": {"cell": {"a": 5.076, "b": 5.645, "c": 8.608, "alpha": 105.23, "beta": 90.65, "gamma": 115.41}, "sites": [["Ca", "1a", 0, 0, 0], ["Sb", "2i", 0.2349, 0.4784, 0.7255], ["F", "2i", 0.1685, 0.741, 0.2862], ["F", "2i", 0.1938, 0.7225, 0.629], ["F", "2i", 0.2155, 0.7169, 0.9308], ["F", "2i", 0.2929, 0.2723, 0.8587], ["F", "2i", 0.2928, 0.2584, 0.5413], ["F", "2i", 0.3472, 0.2907, 0.216]], "relaxed_in": "r²SCAN+rVV10", "starting_structure": "a guess, made by putting other elements into another crystal's structure, and relaxing or resizing it with learned potentials"}, "ground_state": {"method": "r²SCAN+rVV10", "program": "our DFT code", "energy_above_hull_meV_per_atom": 0, "magnetic_order": "none"}, "run_times": {"this_property": ["Our DFT code, r²SCAN+rVV10 single point with density of states, 2 runs (15 atoms, 90 k-points, 1,008-point k-mesh for the density of states): 38 to 40 s each on 16 vCPUs (AMD EPYC).", "Of these, the runs added for the analysis of the shells (methods run: r²SCAN+rVV10) used 10 vCPU-minutes.", "Of these, the runs added for the analysis of the band edges (methods run: r²SCAN+rVV10) used 11 vCPU-minutes.", "A calculation may also rest on runs that weren't added for it."]}}